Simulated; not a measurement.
{"formula": "K5Cd3F12", "space_group": "P-62m", "property": "magnetic ground state among collinear orders", "method": {"name": "r²SCAN", "program": "dft", "known_error": "On oxides and halides that come out as metals without a U in our tests, it told rightly whether a magnet has a net moment or is an antiferromagnet in 25 of 44, and gave moments to 32 of 38 that have no magnetic order. Its competing phases and elements may have used any of our builds. Put on one zero, their energies agreed within 0.13 meV per atom in nine of ten, but about one magnetic run in fifty ended in another state."}, "notes": ["The moments are spins alone, and a site's is that within a sphere whose radius is about 0.4 of its atom's shortest bond.", "A label such as F1 counts that element's sites, in the structure's order.", "r²SCAN can give a metal moments that are too large, or that the real one lacks, and can choose the wrong order."], "caution": "Some of these results are doubtful; see the notes after them.", "structure": {"cell": {"a": 10.523, "c": 3.552}, "sites": [["K", "2c", "1/3", "2/3", 0], ["K", "3f", 0.2812, 0, 0], ["Cd", "3g", 0.658, 0, 0.5], ["F", "3f", 0.5282, 0, 0], ["F", "3f", 0.7919, 0, 0], ["F", "6k", 0.2114, 0.4451, 0.5]], "relaxed_in": "r²SCAN", "starting_structure": "a guess, made by putting other elements into another crystal's structure, and relaxing or resizing it with learned potentials"}, "values": {"magnetic_order": "ferromagnetic", "kind_of_order_is_decided_in_this_method": false, "net_moment_μB_per_formula_unit": 1.0, "magnetisation_T": 0.034, "site_moments_μB": {"Cd": 0.07, "F1": 0.05, "F2": 0.05, "F3": 0.09}, "spin_polarisation_at_fermi_level_percent": -100, "whole_band_gap_of_the_insulating_spin_eV": 5.41, "list_of_orders": [{"order": "parallel spins", "energy_meV_per_magnetic_atom": 0}, {"order": "no moments", "energy_meV_per_magnetic_atom": 20}]}, "ground_state": {"method": "r²SCAN", "program": "dft", "energy_above_hull_meV_per_atom": 12}, "notes_on_the_results": {"notes": ["By their coarse meshes of k-points, the list's energies can be several meV off.", "The polarisation is averaged over about 0.1 eV, and is negative since it favours the minority spin.", "The magnetic order is undecided, since a rougher run with opposed spins, which are slight within the atomic spheres, ended near or below parallel spins and wasn't followed up. The values are for the lowest of the other states.", "No state is clearly lower than this one, of those found from seven collinear starts. The list's distances and energies, per Cd, are from rougher runs with fewer k-points, on the structure relaxed from parallel spins. With the full k-points, and relaxed only where that promised a gain, the best other state lies 21 meV per Cd higher. One rougher run, whose opposed spins are slight within the atomic spheres, ended 1.3 meV per Cd above parallel spins, and isn't counted among the other states. So parallel spins may lead by less or not at all.", "It is a half-metal, with its gap in the majority spin. The crystal's carriers and moments are those of holes in its anions' p bands. A functional without exact exchange spreads such holes too far, and so can a hybrid on the same symmetric structure. A real crystal would probably trap them, on single anions or in bonds between two, and not be a magnetic metal."]}}